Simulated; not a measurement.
{"formula": "Ba5P3H", "space_group": "P6_3/mcm", "property": "phonon spectrum", "method": {"name": "harmonic phonons by finite displacements in r²SCAN+rVV10", "program": "Our DFT code for the forces and phonopy 4.13 for the interpolation, with our own scripts for the force constants and sums", "known_error": "In our tests of r²SCAN, 11 of 136 crystals with a measured structure had an imaginary mode, and in 7 crystals whose lowest mode was at 20i to 73i cm⁻¹, VASP's lay within 9 cm⁻¹ of it."}, "notes": ["The force constants are from frozen waves at 4 distinct wavevectors, on a superlattice that is at least 14 Å across.", "The LO–TO splitting is from Born charges and ε∞ found by perturbation theory in our DFT code with r²SCAN.", "The zone's boundary is listed only where a wave doubles the cell.", "The dispersion's lines are in the reciprocal axes of the conventional cell, and run from Γ up to the wave that doubles the primitive cell. A point with * is interpolated, which is least sure for the lowest branches, and can make a real mode imaginary. At ζ = 0 the longitudinal modes have their shift for that direction.", "A negative frequency is an imaginary one."], "caution": "Some of these results are doubtful; see the notes after them.", "values": {"has_imaginary_modes": true, "most_imaginary_frequency_cm-1": -23, "most_imaginary_at": "M", "highest_frequency_cm-1": 644, "optical_frequencies_at_gamma_cm-1": [-19, -19, 13, 45, 45, 54, 54, 63, 69, 69, 72, 72, 74, 74, 74, 78, 78, 84, 84, 100, 105, 105, 107, 109, 110, 114, 114, 120, 121, 121, 154, 154, 175, 181, 181, 185, 196, 196, 198, 215, 215, 215, 222, 222, 234, 536, 574, 574, 605, 605, 644], "frequencies_at_zone_boundary_cm-1": {"M": [-23, 32, 32, 38, 42, 42, 46, 47, 49, 54, 56, 63, 65, 65, 69, 77, 78, 78, 79, 82, 84, 85, 87, 100, 101, 102, 107, 112, 112, 114, 119, 120, 124, 152, 166, 176, 183, 184, 187, 192, 195, 201, 206, 211, 218, 243, 244, 258, 535, 575, 578, 612, 632, 643], "L": [34, 34, 35, 35, 35, 35, 55, 55, 59, 59, 61, 61, 67, 67, 77, 77, 80, 80, 87, 87, 91, 91, 91, 91, 95, 95, 106, 106, 115, 115, 134, 134, 143, 143, 147, 147, 184, 184, 195, 195, 200, 200, 220, 220, 227, 227, 228, 228, 590, 590, 594, 594, 597, 597], "A": [40, 40, 40, 40, 42, 42, 42, 42, 50, 50, 61, 61, 61, 61, 79, 79, 80, 80, 80, 80, 81, 81, 100, 100, 105, 105, 116, 116, 116, 116, 134, 134, 134, 134, 185, 185, 190, 190, 190, 190, 207, 207, 208, 208, 218, 218, 218, 218, 589, 589, 589, 589, 609, 609]}, "dispersion_cm-1": {"(ζ, 0, 0)": {"ζ = 0": [-19, -19, 0, 0, 0, 13, 45, 45, 54, 54, 63, 69, 69, 72, 72, 74, 74, 74, 78, 78, 84, 84, 100, 105, 107, 108, 109, 110, 114, 114, 120, 121, 121, 154, 154, 175, 181, 185, 196, 196, 198, 211, 215, 215, 222, 222, 234, 265, 536, 574, 574, 605, 640, 644], "ζ = 1/4*": [-22, 12, 22, 25, 28, 43, 43, 46, 52, 55, 60, 61, 66, 68, 69, 70, 75, 76, 81, 81, 82, 84, 100, 101, 102, 107, 110, 113, 113, 116, 116, 116, 125, 153, 158, 180, 182, 182, 190, 194, 197, 206, 209, 214, 220, 229, 244, 262, 535, 575, 576, 609, 638, 642], "ζ = 1/2": [-23, 32, 32, 38, 42, 42, 46, 47, 49, 54, 56, 63, 65, 65, 69, 77, 78, 78, 79, 82, 84, 85, 87, 100, 101, 102, 107, 112, 112, 114, 119, 120, 124, 152, 166, 176, 183, 184, 187, 192, 195, 201, 206, 211, 218, 243, 244, 258, 535, 575, 578, 612, 632, 643]}, "(ζ, ζ, 0)": {"ζ = 0": [-19, -19, 0, 0, 0, 13, 45, 45, 54, 54, 63, 69, 69, 72, 72, 74, 74, 74, 78, 78, 84, 84, 100, 105, 107, 108, 109, 110, 114, 114, 120, 121, 121, 154, 154, 175, 181, 185, 196, 196, 198, 211, 215, 215, 222, 222, 234, 265, 536, 574, 574, 605, 640, 644], "ζ = 1/3*": [-23, 36, 36, 41, 41, 46, 47, 47, 49, 49, 52, 61, 63, 63, 74, 75, 75, 78, 82, 82, 84, 93, 94, 94, 100, 101, 101, 112, 112, 113, 119, 123, 123, 151, 171, 171, 179, 189, 189, 189, 196, 196, 208, 208, 219, 247, 247, 253, 535, 577, 577, 629, 629, 630], "ζ = 1/2": [-23, 32, 32, 38, 42, 42, 46, 47, 49, 54, 56, 63, 65, 65, 69, 77, 78, 78, 79, 82, 84, 85, 87, 100, 101, 102, 107, 112, 112, 114, 119, 120, 124, 152, 166, 176, 183, 184, 187, 192, 195, 201, 206, 211, 218, 243, 244, 258, 535, 575, 578, 612, 632, 643]}, "(0, 0, ζ)": {"ζ = 0": [-19, -19, 0, 0, 0, 39, 45, 45, 54, 54, 63, 69, 69, 72, 72, 74, 74, 74, 78, 78, 84, 84, 100, 105, 105, 107, 109, 114, 114, 120, 121, 121, 154, 154, 175, 181, 181, 185, 185, 196, 196, 198, 215, 215, 215, 222, 222, 234, 567, 574, 574, 605, 605, 644], "ζ = 1/4*": [12, 12, 26, 26, 29, 45, 45, 53, 53, 55, 65, 65, 65, 65, 66, 70, 77, 77, 78, 83, 83, 85, 101, 104, 109, 109, 110, 112, 119, 119, 120, 120, 148, 148, 184, 184, 185, 185, 185, 194, 194, 201, 213, 216, 216, 221, 221, 227, 578, 578, 580, 600, 600, 634], "ζ = 1/2": [40, 40, 40, 40, 42, 42, 42, 42, 50, 50, 61, 61, 61, 61, 79, 79, 80, 80, 80, 80, 81, 81, 100, 100, 105, 105, 116, 116, 116, 116, 134, 134, 134, 134, 185, 185, 190, 190, 190, 190, 207, 207, 208, 208, 218, 218, 218, 218, 589, 589, 589, 589, 609, 609]}}, "density_of_states": {"bin_width_cm-1": 40, "percent_of_modes": [8, 25, 23, 8, 11, 11, 2, 0, 0, 0, 0, 0, 0, 1, 6, 4, 0], "percent_imaginary": 0.9}, "mean_frequency_cm-1": null, "zero_point_energy_meV_per_atom": null, "vibrational_entropy_J_per_K_mol_atoms": null, "isochoric_heat_capacity_J_per_K_mol_atoms": null}, "structure": {"cell": {"a": 9.232, "c": 7.419}, "sites": [["Ba", "4d", "1/3", "2/3", 0], ["Ba", "6g", 0.2522, 0, 0.25], ["P", "6g", 0.6062, 0, 0.25], ["H", "2b", 0, 0, 0]], "relaxed_in": "r²SCAN+rVV10", "starting_structure": "a guess, made by putting other elements into another crystal's structure, and relaxing or resizing it with learned potentials"}, "ground_state": {"method": "r²SCAN+rVV10", "program": "our DFT code", "energy_above_hull_meV_per_atom": 0, "magnetic_order": "none"}, "notes_on_the_results": {"notes": ["There are imaginary modes at 2 of the 4 wavevectors that were calculated. The lowest calculated mode is 23i cm⁻¹ at M. It has 98% of its kinetic energy on Ba, and moves the atoms mostly along c. Ba moves furthest. So the crystal would probably distort at 0 K, unless zero-point motion prevents it. Heat can make such a structure stable, which harmonic phonons can't show.", "The optical frequencies at Γ are without the shift of the longitudinal modes, which takes none above the highest.", "The sums over the modes don't count as values, since they need every mode to be real. With every imaginary mode, which is 0.9% of all, taken as a real one of the same size, the sums over the zone give a mean frequency of 168 cm⁻¹, a zero-point energy of 31.3 meV per atom, and at 298 K an entropy of 40.3 and a heat capacity of 22.9 J/(K·mol of atoms). The lowest gap in the spectrum runs from 265 to 535 cm⁻¹.", "The remaining notes are on the crystal's structure and ground state.", "At its size, the gap in r²SCAN+rVV10 is typically 20 to 40% too narrow, by our tests, and can be under half the real one."]}, "run_times": {"this_property": ["Our DFT code, r²SCAN+rVV10 single point, 30 runs: from 27 s (18 atoms, 6×6×6 k-mesh) to 6.2 min (36 atoms, 108 k-points) on 16 vCPUs, summing to 56 min.", "Our DFT code, r²SCAN DFPT permittivity and Born charges with their ground state (18 atoms, 80 k-points, further k-points of its own for the field's response): 1.7 min on 16 vCPUs (Intel Xeon).", "phonopy, phonon spectrum and thermal properties from given force constants (18 atoms): 5 s on 4 vCPUs (Intel Xeon).", "phonopy, phonon density of states from given force constants (18 atoms): 2 s on 4 vCPUs (Intel Xeon).", "phonopy, phonon dispersion from given force constants (18 atoms): 2 s on 4 vCPUs (Intel Xeon).", "Together these used 15 vCPU-hours."]}}